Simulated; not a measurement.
{"formula": "EuScAs", "space_group": "I4/mmm", "property": "magnetic ground state among collinear orders", "method": {"name": "r²SCAN", "program": "dft", "known_error": "On compounds whose moments are Eu's in our tests, it told rightly whether a magnet has a net moment or is an antiferromagnet in 40 of 65, gave a net moment to 25 of the 51 antiferromagnets, and gave moments to all 6 that have no magnetic order. Its competing phases and elements may have used any of our builds. Put on one zero, their energies agreed within 0.13 meV per atom in nine of ten, but about one magnetic run in fifty ended in another state."}, "notes": ["The moments are spins alone, and a site's is that within a sphere whose radius is about 0.4 of its atom's shortest bond.", "The polarisation is averaged over about 0.1 eV.", "r²SCAN can make the volume of a compound of divalent Eu 5% too small.", "r²SCAN can give a metal moments that are too large, or that the real one lacks, and can choose the wrong order."], "caution": "Some of these results are doubtful; see the notes after them.", "values": {"magnetic_order": "ferromagnetic", "kind_of_order_is_decided_in_this_method": true, "net_moment_μB_per_formula_unit": 8.1, "magnetisation_T": 1.28, "site_moments_μB": {"Eu": 6.97, "Sc": 0.43, "As": -0.1}, "spin_polarisation_at_fermi_level_percent": 76, "list_of_orders": [{"order": "parallel spins", "energy_meV_per_magnetic_atom": 0}, {"order": "spins opposed in none of the other Sc–Sc pairs at 4.32 Å, none of the Eu–Eu pairs at 3.80 Å, all at 5.65 Å and half of the Eu–Sc pairs at 3.55 Å", "energy_meV_per_magnetic_atom": 38}, {"order": "spins opposed in none of the Eu–Eu pairs at 3.80 Å and all at 5.65 Å (no moment on Sc)", "energy_meV_per_magnetic_atom": 76}]}, "structure": {"cell": {"a": 4.316, "c": 15.817}, "sites": [["Eu", "4e", 0, 0, 0.1785], ["Sc", "4c", 0, 0.5, 0], ["As", "4e", 0, 0, 0.3801]], "relaxed_in": "r²SCAN", "starting_structure": "a guess, made by putting other elements into another crystal's structure, and relaxing or resizing it with learned potentials"}, "ground_state": {"method": "r²SCAN", "program": "dft", "energy_above_hull_meV_per_atom": 0}, "notes_on_the_results": {"notes": ["By their coarse meshes of k-points, the list's energies can be several meV off.", "This is the lowest state found from 13 collinear starts. The list's distances and energies, per Eu, are from rougher runs with fewer k-points, on the structure relaxed from parallel spins. With the two compared states relaxed and with the full k-points, the best other state lies 33 meV per Eu higher. The list leaves out further states, from +108 up.", "r²SCAN puts europium's filled 4f states too high, which often closes a gap, and then makes its magnetic order and spin polarisation unreliable. In that functional the crystal's electrons nearly fill whole bands, so the real one may well be a semiconductor."]}}